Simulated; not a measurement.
{"material": "Fddd Sc₂Se₃(001) on Fd-3m Bi₂Sn₂O₇(110)", "family": "junctions of semiconductors and insulators", "design": {"substrate": "Bi2Sn2O7", "film": "Sc2Se3", "fit": 1}, "method": "One abrupt interface between two stoichiometric slabs in vacuum, at 0 K, with the film strained to the substrate. Indices are on the axes of each space group's standard setting. Each crystal was relaxed beforehand in r²SCAN+rVV10 in VASP. The learned potential PET-MAD ranked its faces and endings, and with D3 chose the arrangement, and but for magnetic metals and some other magnets set the film's thinning and inner displacements and each slab's far face, which DFT holds as they are. r²SCAN+rVV10 in our DFT code (PAW, 480 eV, dipole correction) relaxed up to 6 Å on each side of the interface, and the same atoms of each slab alone, for up to three pairs of endings. The values are those of the pair with the highest work of separation less the cost of its two cuts, which is the potential's less what the bare slabs gain in DFT. Band edges are those of the unstrained bulk crystals in HSE06, plus any spin–orbit shift, lined up by the atoms' potentials in each slab's middle, and followed to the interface along any field there. The spin–orbit shifts of Bi₂Sn₂O₇ are HSE06's own, on that build. They're how far the whole zone's edges move, against the mean potential, when the coupling is turned on. The spin–orbit shifts of Sc₂Se₃ are from r²SCAN in VASP. For Sc₂Se₃, VASP's first run ended with a residual of over 0.02 in its density, so the shifts are a second's, which left the kinetic energy's density unmixed.", "check_against_measurements": {"summary": "The valence offsets were compared with published measurements on 103 pairs, whatever face was measured, and the conduction offsets on 40, many of them derived from measured gaps. They were 0.91 and 0.93 eV off (root mean square). Half of the valence offsets were within 0.38 eV, but 19 missed by over 1 eV, and the worst by 3.9 eV. Sorted afterwards, those with a face that is said to be made neutral by a partly filled plane, or with a warning of a field, did no better than predicting no change, and those with a gap of over 6 eV were about 1.2 eV off. The work and the dipole are unchecked. About a fifth of the library was added after this comparison: most of its magnets, ordered alloys and semimetals, every crystal of over 24 atoms, and those with Pr, Nd or a noble gas.", "properties": {"valence offset": {"bar": "missed, with a mean error in a change of 0.92 eV, against a bar of 0.35 and 1.76 for predicting no change", "least_change_taken_as_resolved": "0.95 eV"}, "conduction offset": {"bar": "missed, with a mean error in a change of 0.70 eV, against a bar of 0.35 and 1.42 for predicting no change", "least_change_taken_as_resolved": "0.95 eV"}}}, "known_limit": "Our DFT code often warns that a k-mesh, which is shifted off Γ, lacks the crystal's symmetry. For 107 bulk crystals with that warning, the HSE06 gaps were within 0.1 eV of VASP's. Its effect on the slabs is untested.", "warnings": ["Nothing tests how far the two crystals would react in time, or whether this interface could be grown. Other faces, endings or oxygen contents can give very different values."], "caution": "Some of these results are doubtful; see the notes after them.", "substrate": {"formula": "Bi2Sn2O7", "space_group": "Fd-3m", "lattice_lengths_A": [10.61, 10.61, 10.61], "face": "(110)", "cells_in_the_ending": 1, "outer_planes_before_relaxing": "O₂, BiSn at 0.3 Å, O₂ at 0.7 Å, Bi₂Sn₂O₆ at 2.2 Å (the cut goes through a plane of O₄, and leaves it partly filled, with O₂)", "on_the_relaxed_bare_face": "each element's outermost atom lies at a depth of 0.0 Å for O, 0.4 Å for Bi and 0.6 Å for Sn", "hse06_gap_eV": 3.37, "r2scan_rvv10_gap_without_spin_orbit_coupling_eV": 3.09, "spin_orbit_coupling_included": true, "bare_ionisation_energy_eV": 7.22, "bare_electron_affinity_eV": 3.84}, "film": {"formula": "Sc2Se3", "space_group": "Fddd", "lattice_lengths_A": [7.689, 10.84, 23.003], "face": "(001)", "cells_in_the_ending": 1, "outer_planes_before_relaxing": "ScSe₂, Sc₂Se₂ at 1.9 Å", "on_the_relaxed_bare_face": "each element's outermost atom lies at a depth of 0.0 Å for Se and 0.4 Å for Sc", "note": "The lattice lengths are the unstrained crystal's, and the bare levels the strained film's.", "hse06_gap_eV": 1.25, "r2scan_rvv10_gap_without_spin_orbit_coupling_eV": 0.9, "spin_orbit_coupling_included": true, "bare_ionisation_energy_eV": 5.37, "bare_electron_affinity_eV": 4.12}, "fit": "2 cells of Sc₂Se₃(001) on 1 of Bi₂Sn₂O₇(110), with [100] along [1-10], in 79.6 Å² and 190 atoms; the film is strained by −2.1% and −2.4% in the plane and +1.2% along its normal", "values": {"valence_offset_eV": 2.35, "conduction_offset_eV": 0.22, "work_of_separation_J_per_m2": 0.75, "shortest_distance_across_A": 1.99, "interface_dipole_eV": 0.5, "alignment": "staggered (type II), with the lower conduction edge in Bi₂Sn₂O₇ and the higher valence edge in Sc₂Se₃"}, "standard_errors": {}, "definitions": {"valence_offset_eV": "The film's valence edge less the substrate's.", "conduction_offset_eV": "The film's conduction edge less the substrate's.", "work_of_separation_J_per_m2": "The energy to part the interface into two relaxed slabs, with the film still strained.", "shortest_distance_across_A": "The shortest distance between an atom of the substrate and one of the film.", "interface_dipole_eV": "How far joining raises the film's levels against the substrate's, from where a common vacuum level puts them."}, "search": ["the learned potential PET-MAD, with D3's dispersion, relaxed 32 placings, and has a work of separation of 0.82 J/m² for this one", "Bi₂Sn₂O₇ ends, before relaxing and in one cell of its face, in O₂, BiSn at 0.3 Å, O₂ at 0.7 Å, Bi₂Sn₂O₆ at 2.2 Å (the cut goes through a plane of O₄, and leaves it partly filled, with O₂)", "Sc₂Se₃ ends, before relaxing and in one cell of its face, in ScSe₂, Sc₂Se₂ at 1.9 Å"], "other_endings": [], "bonding": "shortest distance across 1.99 Å (Sc–O, the film's atom first); contacts within 1.17 times their covalent radii and 0.7 Å of both atoms' shortest: Sc–O 2.5 per nm² at 1.99–2.14 Å, Se–Sn 1.3 per nm² at 2.72 Å, Se–Bi 1.3 per nm² at 2.80 Å", "structure": {"cell_A": [[7.503, 0.0, 0.0], [0.0, 10.61, 0.0], [0.0, 0.0, 56.0]], "symbols": "O O Bi Sn O O Bi Bi Sn Sn O O O O O O O O O O Bi Bi Sn Sn O O O O Bi Bi Sn Sn O O O O O O O O O O Bi Bi Sn Sn O O O O Bi Bi Sn Sn O O O O O O O O O O Bi Bi Sn Sn O O O O Bi Bi Sn Sn O O O O O O O O O O Bi Bi Sn Sn O O O O Bi Bi Sn Sn O O O O O O O O Bi Sn O O Sc Se Se Sc Se Se Sc Se Se Sc Sc Se Se Sc Se Se Sc Se Se Sc Sc Se Se Sc Se Se Sc Se Se Sc Sc Se Se Sc Se Se Sc Se Se Sc Sc Se Se Sc Se Se Sc Se Se Sc Sc Se Se Sc Se Se Sc Se Se Sc Sc Se Se Sc Se Se Sc Se Se Sc Sc Se Se Sc Se Se Sc Se Se Sc", "substrate_atoms": 110, "positions_from_the_learned_potential_A": [[5.67, 8.4, 6.61], [1.16, 7.92, 6.54], [3.98, 9.72, 6.92], [7.35, 9.35, 7.09], [1.33, 0.12, 7.29], [5.92, 0.25, 7.35], [1.62, 6.99, 8.36], [5.4, 6.33, 9.04], [1.73, 1.24, 8.89], [5.66, 1.37, 9.0], [3.43, 8.52, 8.6], [7.38, 5.56, 8.96], [7.47, 2.26, 8.91], [3.71, 0.93, 8.48], [0.13, 8.5, 8.92], [4.08, 4.67, 8.81], [1.6, 10.59, 10.46], [2.17, 2.69, 10.29], [5.25, 2.57, 10.54], [5.96, 10.57, 10.4], [0.25, 4.08, 10.63], [3.64, 9.12, 10.83], [7.49, 9.26, 10.81], [3.76, 3.96, 10.7], [5.96, 7.95, 11.12], [5.23, 5.38, 11.08], [2.2, 5.23, 11.14], [1.6, 8.02, 11.15], [5.63, 1.33, 12.64], [1.88, 1.33, 12.64], [5.63, 6.63, 12.64], [1.88, 6.63, 12.64], [0.0, 2.65, 12.64], [3.75, 0.0, 12.64], [3.75, 7.49, 12.64], [0.0, 5.77, 12.64], [3.75, 3.12, 12.64], [0.0, 10.15, 12.64], [5.3, 5.31, 14.18], [5.95, 7.96, 14.18], [1.55, 7.96, 14.18], [2.2, 5.31, 14.18], [3.75, 9.28, 14.51], [0.0, 3.98, 14.51], [3.75, 3.98, 14.51], [0.0, 9.28, 14.51], [2.2, 2.65, 14.84], [1.55, 0.0, 14.84], [5.95, 0.0, 14.84], [5.3, 2.65, 14.84], [1.88, 6.63, 16.39], [5.63, 6.63, 16.39], [1.88, 1.33, 16.39], [5.63, 1.33, 16.39], [3.75, 7.96, 16.39], [0.0, 5.31, 16.39], [0.0, 2.19, 16.39], [3.75, 0.46, 16.39], [0.0, 8.42, 16.39], [3.75, 4.84, 16.39], [1.55, 0.0, 17.93], [2.2, 2.65, 17.93], [5.3, 2.65, 17.93], [5.95, 0.0, 17.93], [0.0, 3.98, 18.26], [3.75, 9.28, 18.26], [0.0, 9.28, 18.26], [3.75, 3.98, 18.26], [5.95, 7.96, 18.59], [5.3, 5.31, 18.59], [2.2, 5.31, 18.59], [1.55, 7.96, 18.59], [5.78, 1.16, 20.16], [2.08, 1.55, 20.04], [5.64, 6.62, 20.13], [1.85, 6.61, 20.1], [0.16, 2.64, 20.2], [3.87, 10.46, 20.25], [3.75, 7.47, 20.22], [7.49, 5.76, 20.15], [3.66, 3.2, 20.19], [7.38, 10.13, 20.13], [5.27, 5.44, 21.8], [6.07, 7.88, 21.74], [1.54, 8.08, 21.5], [2.18, 5.23, 21.55], [3.46, 9.02, 21.95], [0.28, 4.11, 22.11], [3.76, 4.09, 22.14], [0.0, 9.33, 22.0], [2.18, 2.72, 22.43], [1.64, 10.54, 22.35], [6.04, 0.13, 22.28], [5.27, 2.78, 22.41], [2.25, 6.18, 24.92], [5.99, 6.77, 23.72], [1.8, 1.3, 23.82], [5.69, 1.42, 23.76], [3.43, 7.9, 24.18], [0.39, 5.73, 23.75], [0.02, 2.27, 23.95], [3.75, 0.96, 24.24], [7.33, 8.59, 23.9], [3.58, 4.81, 24.04], [1.53, 0.07, 25.36], [5.91, 0.15, 25.3], [3.98, 9.57, 25.68], [7.47, 9.51, 25.71], [5.79, 8.3, 26.36], [0.97, 8.04, 26.64], [5.14, 5.21, 49.08], [5.14, 7.74, 49.46], [5.13, 2.68, 49.46], [3.26, 7.86, 47.56], [3.19, 5.2, 47.41], [7.09, 5.21, 47.41], [7.01, 7.86, 47.57], [5.15, 2.55, 45.59], [5.13, 7.86, 45.58], [5.14, 5.21, 45.5], [7.02, 2.55, 43.63], [7.0, 5.22, 43.6], [3.27, 5.2, 43.61], [1.39, 5.21, 41.7], [5.14, 7.86, 41.69], [5.14, 2.55, 41.69], [5.14, 5.2, 41.67], [3.25, 5.2, 39.77], [7.03, 5.22, 39.77], [7.02, 2.56, 39.75], [5.14, 10.51, 37.8], [5.15, 2.57, 37.78], [5.13, 7.85, 37.78], [3.26, 2.55, 35.88], [7.02, 5.2, 35.87], [3.27, 5.21, 35.87], [7.02, 2.55, 35.85], [5.15, 7.85, 33.95], [5.13, 2.56, 33.95], [5.14, 10.51, 33.93], [3.27, 2.59, 32.04], [3.24, 5.23, 31.97], [7.01, 5.19, 31.96], [5.16, 5.26, 29.95], [5.19, 2.58, 30.17], [5.1, 7.85, 30.05], [1.35, 5.24, 29.97], [6.99, 5.12, 28.08], [3.25, 5.11, 28.03], [3.28, 2.6, 28.49], [1.39, 10.52, 49.08], [1.39, 2.43, 49.46], [1.38, 7.98, 49.46], [7.01, 2.55, 47.56], [6.94, 10.5, 47.41], [3.34, 10.52, 47.41], [3.26, 2.56, 47.57], [1.4, 7.86, 45.59], [1.38, 2.55, 45.58], [1.39, 10.51, 45.5], [3.27, 7.86, 43.63], [3.25, 10.52, 43.6], [7.03, 10.5, 43.61], [5.14, 10.51, 41.7], [1.39, 2.55, 41.69], [1.39, 7.86, 41.69], [1.39, 10.51, 41.67], [7.0, 10.5, 39.77], [3.28, 10.53, 39.77], [3.27, 7.86, 39.75], [1.39, 5.21, 37.8], [1.4, 7.87, 37.78], [1.38, 2.54, 37.78], [7.01, 7.86, 35.88], [3.27, 10.51, 35.87], [7.02, 10.51, 35.87], [3.26, 7.86, 35.85], [1.4, 2.54, 33.95], [1.38, 7.87, 33.95], [1.39, 5.21, 33.93], [7.01, 7.83, 31.95], [7.04, 10.5, 32.03], [3.29, 10.52, 32.03], [1.38, 10.44, 30.11], [1.4, 7.84, 30.08], [1.36, 2.54, 30.17], [5.2, 10.47, 30.08], [3.28, 0.03, 28.25], [7.07, 0.0, 28.27], [7.01, 7.75, 27.92]], "relaxed_positions_A": [[5.67, 8.4, 6.61], [1.16, 7.92, 6.54], [3.98, 9.72, 6.92], [7.35, 9.35, 7.09], [1.33, 0.12, 7.29], [5.92, 0.25, 7.35], [1.62, 6.99, 8.36], [5.4, 6.33, 9.04], [1.73, 1.24, 8.89], [5.66, 1.37, 9.0], [3.43, 8.52, 8.6], [7.38, 5.56, 8.96], [7.47, 2.26, 8.91], [3.71, 0.93, 8.48], [0.13, 8.5, 8.92], [4.08, 4.67, 8.81], [1.6, 10.59, 10.46], [2.17, 2.69, 10.29], [5.25, 2.57, 10.54], [5.96, 10.57, 10.4], [0.25, 4.08, 10.63], [3.64, 9.12, 10.83], [7.49, 9.26, 10.81], [3.76, 3.96, 10.7], [5.96, 7.95, 11.12], [5.23, 5.38, 11.08], [2.2, 5.23, 11.14], [1.6, 8.02, 11.15], [5.63, 1.33, 12.64], [1.88, 1.33, 12.64], [5.63, 6.63, 12.64], [1.88, 6.63, 12.64], [0.0, 2.65, 12.64], [3.75, 0.0, 12.64], [3.75, 7.49, 12.64], [0.0, 5.77, 12.64], [3.75, 3.12, 12.64], [0.0, 10.15, 12.64], [5.3, 5.31, 14.18], [5.95, 7.96, 14.18], [1.55, 7.96, 14.18], [2.2, 5.31, 14.18], [3.75, 9.28, 14.51], [0.0, 3.98, 14.51], [3.75, 3.98, 14.51], [0.0, 9.28, 14.51], [2.2, 2.65, 14.84], [1.55, 0.0, 14.84], [5.95, 0.0, 14.84], [5.3, 2.65, 14.84], [1.88, 6.63, 16.39], [5.63, 6.63, 16.39], [1.88, 1.33, 16.39], [5.63, 1.33, 16.39], [3.75, 7.96, 16.39], [0.0, 5.31, 16.39], [0.0, 2.19, 16.39], [3.75, 0.46, 16.39], [0.0, 8.42, 16.39], [3.75, 4.84, 16.39], [1.55, 0.0, 17.93], [2.2, 2.65, 17.93], [5.3, 2.65, 17.93], [5.95, 0.0, 17.93], [0.0, 3.98, 18.26], [3.75, 9.28, 18.26], [0.0, 9.28, 18.26], [3.75, 3.98, 18.26], [5.95, 7.96, 18.59], [5.3, 5.31, 18.59], [2.2, 5.31, 18.59], [1.55, 7.96, 18.59], [5.77, 1.17, 20.18], [2.08, 1.56, 20.1], [5.63, 6.61, 20.14], [1.85, 6.61, 20.11], [0.16, 2.68, 20.18], [3.88, 10.48, 20.22], [3.75, 7.48, 20.2], [7.49, 5.76, 20.12], [3.68, 3.19, 20.17], [7.37, 10.13, 20.13], [5.27, 5.43, 21.77], [6.07, 7.89, 21.74], [1.53, 8.08, 21.49], [2.18, 5.22, 21.54], [3.44, 9.0, 21.98], [0.26, 4.13, 22.11], [3.76, 4.09, 22.13], [0.0, 9.34, 22.0], [2.18, 2.69, 22.35], [1.65, 10.55, 22.34], [6.05, 0.14, 22.27], [5.29, 2.78, 22.37], [2.25, 6.18, 24.92], [6.02, 6.82, 23.75], [1.81, 1.32, 23.81], [5.7, 1.44, 23.76], [3.43, 7.84, 24.08], [0.4, 5.76, 23.72], [0.04, 2.29, 23.93], [3.76, 1.05, 24.25], [7.33, 8.63, 23.89], [3.53, 4.75, 24.02], [1.54, 0.07, 25.32], [5.92, 0.15, 25.28], [4.04, 9.56, 25.68], [7.49, 9.52, 25.73], [5.8, 8.27, 26.28], [0.99, 7.98, 26.54], [5.19, 5.17, 49.07], [5.19, 7.7, 49.46], [5.18, 2.64, 49.46], [3.31, 7.82, 47.55], [3.24, 5.16, 47.4], [7.14, 5.18, 47.4], [7.06, 7.82, 47.56], [5.2, 2.52, 45.58], [5.18, 7.82, 45.58], [5.19, 5.17, 45.49], [7.07, 2.51, 43.62], [7.05, 5.18, 43.6], [3.32, 5.16, 43.6], [1.44, 5.17, 41.7], [5.19, 7.82, 41.68], [5.19, 2.51, 41.68], [5.19, 5.17, 41.67], [3.3, 5.16, 39.77], [7.08, 5.18, 39.77], [7.07, 2.52, 39.74], [5.19, 10.47, 37.8], [5.2, 2.53, 37.78], [5.18, 7.81, 37.78], [3.31, 2.51, 35.87], [7.07, 5.16, 35.86], [3.31, 5.17, 35.86], [7.06, 2.51, 35.85], [5.2, 7.81, 33.94], [5.18, 2.53, 33.94], [5.19, 10.47, 33.92], [3.32, 2.54, 32.05], [3.29, 5.18, 31.92], [7.07, 5.15, 31.92], [5.21, 5.21, 29.96], [5.24, 2.53, 30.14], [5.18, 7.81, 30.0], [1.41, 5.19, 29.95], [7.04, 5.07, 28.06], [3.32, 5.06, 27.99], [3.33, 2.56, 28.46], [1.44, 10.48, 49.07], [1.44, 2.39, 49.46], [1.43, 7.94, 49.46], [7.06, 2.52, 47.55], [6.99, 10.46, 47.4], [3.38, 10.48, 47.4], [3.31, 2.52, 47.56], [1.44, 7.82, 45.58], [1.43, 2.51, 45.58], [1.44, 10.47, 45.49], [3.31, 7.82, 43.62], [3.3, 10.48, 43.6], [7.07, 10.46, 43.6], [5.19, 10.47, 41.7], [1.44, 2.51, 41.68], [1.44, 7.82, 41.68], [1.44, 10.47, 41.67], [7.05, 10.46, 39.77], [3.33, 10.49, 39.77], [3.32, 7.82, 39.74], [1.44, 5.17, 37.8], [1.45, 7.83, 37.78], [1.42, 2.5, 37.78], [7.06, 7.82, 35.87], [3.32, 10.47, 35.86], [7.07, 10.47, 35.86], [3.31, 7.82, 35.85], [1.45, 2.5, 33.94], [1.43, 7.83, 33.94], [1.44, 5.17, 33.92], [7.06, 7.78, 31.96], [7.09, 10.46, 31.99], [3.35, 10.46, 31.98], [1.44, 10.39, 30.11], [1.43, 7.8, 30.01], [1.42, 2.49, 30.13], [5.24, 10.42, 30.07], [3.34, -0.01, 28.19], [7.13, -0.05, 28.22], [7.07, 7.69, 27.9]], "largest_force_eV_per_A": 0.065}, "notes_on_the_results": {"warnings": ["Bi₂Sn₂O₇'s bare levels, and so the dipole, are those of its partly filled plane, and may be far from a real surface's. So may the line-up, where the crystals hardly bond.", "The comparison with measurements had no search of the whole zone, and took every spin–orbit shift from r²SCAN, so it doesn't test how the edges of Bi₂Sn₂O₇ are found here."]}, "run_times": ["structure search with the learned potential PET-MAD and D3 (190 atoms): 909 s on 16 vCPUs (AMD EPYC).", "r²SCAN+rVV10 potentials and edges of a bulk crystal in our DFT code, 2 runs (20 to 22 atoms): 9 to 18 s each on 16 vCPUs (AMD EPYC).", "HSE06 band edges of a bulk crystal in our DFT code, 2 runs (20 to 22 atoms): 12 to 35 s each on 60 vCPUs (AMD EPYC).", "r²SCAN+rVV10 relaxation of a slab in our DFT code, 3 runs (80 to 190 atoms): 69 to 648 s each on 16 vCPUs (AMD EPYC, Intel Xeon).", "r²SCAN+rVV10 single point of a slab in our DFT code, 3 runs (80 to 190 atoms): 52 to 449 s each on 16 vCPUs (AMD EPYC, Intel Xeon).", "HSE06 band edges of Bi₂Sn₂O₇, at listed points and over the zone, in our DFT code (22 atoms): 24 s on 16 vCPUs (AMD EPYC).", "HSE06 band edges of Bi₂Sn₂O₇ over the zone, without and with spin–orbit coupling, each started from r²SCAN, in our DFT code (22 atoms): 488 s on 16 vCPUs (Intel Xeon).", "HSE06 band edges of Sc₂Se₃, at listed points and over the zone, in our DFT code (20 atoms): 71 s on 16 vCPUs (AMD EPYC)."]}